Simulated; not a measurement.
{"series": "Wet etching by OH⁻, with 3 further water molecules: Si–OSiH₃, with OH or NH₂ on the centre", "what_changes": "the number of NH₂ groups on the centre", "about": "These values are gathered from the members' own records, and the series may have further members that aren't given here. A pair of members is compared in the methods that have both. The methods disagree on it if two put it in opposite orders, each by more than any stated margin, and it's otherwise too close to tell if one is within that margin. Signs are counted likewise. A percentage is null where the mean size is within the margin. Agreement between methods doesn't show that they're right.", "quantities": [{"quantity": "the free-energy barrier at 25 °C, in kJ/mol, as the largest rise from the separate reactants, their complex or an intermediate", "methods_and_checks": ["Each cluster is a free molecule, whose name gives the bond that breaks after a dash, or as atoms 1 and 2 of its SMILES, and one step's rate isn't a film's etch rate. The functionals' values are def2-TZVPD single points by PySCF 2.15.1, in SMD water unless another continuum is named, on B3LYP-D4's structures, which a learned potential proposed, and with B3LYP-D4's vibrations. Any CCSD(T) is Psi4 1.11's DLPNO, with MP2's correction to the basis limit and ωB97M-V's solvation. The separate reactants are the cluster alone, and the etchant with its waters, each at 1 mol/L but for water, which is pure. Every method's barrier is along the path whose top is the lowest found by ωB97M-V, though it may start from a minimum beside that path, and every method's highest free energy is on that same path, which needn't be the lowest by the other methods. These calculations missed their check against measurements. ωB97M-V's barriers are 13 kJ/mol (17%) off on average for molecules in water, and order 49 of 53 clearly different pairs rightly, but its differences are about as far off as the measured ones are large. Against films' etch rates it's 27 kJ/mol (30%) off for Si, Ge and their compounds, and 44 (54%) too low for metals' oxides. It orders only 24 of 35 clear pairs of films rightly, and wrongly makes nitride faster than silica in dilute HF, and Ge slower than Si in H₂O₂.", "Water's own path also runs in such a bath, so a barrier above water's doesn't mean that this etchant slows the step."], "members": [{"member": "Si(OH)₃–OSiH₃", "note": "Associative.", "ωB97M-V": 55.4, "PBE0-D3(BJ)": 64.0, "LC-ωPBE-D3(BJ)": 59.8, "ωB97M-V in C-PCM": 52.2}, {"member": "Si(NH₂)(OH)₂–OSiH₃", "note": "Associative.", "ωB97M-V": 43.7, "PBE0-D3(BJ)": 48.7, "r²SCAN-D4": 47.5, "LC-ωPBE-D3(BJ)": 44.5, "CCSD(T)": 47.1, "ωB97M-V in C-PCM": 43.4}, {"member": "Si(NH₂)₂(OH)–OSiH₃", "note": "Associative.", "ωB97M-V": 58.0, "PBE0-D3(BJ)": 61.4, "r²SCAN-D4": 54.6, "LC-ωPBE-D3(BJ)": 60.5, "CCSD(T)": 63.2, "ωB97M-V in C-PCM": 49.4}, {"member": "Si(NH₂)₃–OSiH₃", "note": "Associative.", "ωB97M-V": 66.7, "PBE0-D3(BJ)": 66.9, "r²SCAN-D4": 60.2, "LC-ωPBE-D3(BJ)": 72.1, "CCSD(T)": 72.2, "ωB97M-V in C-PCM": 71.9}]}, {"quantity": "the path's highest free energy above the separate reactants at 25 °C, in kJ/mol", "methods_and_checks": ["Each cluster is a free molecule, whose name gives the bond that breaks after a dash, or as atoms 1 and 2 of its SMILES, and one step's rate isn't a film's etch rate. The functionals' values are def2-TZVPD single points by PySCF 2.15.1, in SMD water unless another continuum is named, on B3LYP-D4's structures, which a learned potential proposed, and with B3LYP-D4's vibrations. Any CCSD(T) is Psi4 1.11's DLPNO, with MP2's correction to the basis limit and ωB97M-V's solvation. The separate reactants are the cluster alone, and the etchant with its waters, each at 1 mol/L but for water, which is pure. Every method's barrier is along the path whose top is the lowest found by ωB97M-V, though it may start from a minimum beside that path, and every method's highest free energy is on that same path, which needn't be the lowest by the other methods. These calculations missed their check against measurements. ωB97M-V's barriers are 13 kJ/mol (17%) off on average for molecules in water, and order 49 of 53 clearly different pairs rightly, but its differences are about as far off as the measured ones are large. Against films' etch rates it's 27 kJ/mol (30%) off for Si, Ge and their compounds, and 44 (54%) too low for metals' oxides. It orders only 24 of 35 clear pairs of films rightly, and wrongly makes nitride faster than silica in dilute HF, and Ge slower than Si in H₂O₂.", "Water's own path also runs in such a bath, so a barrier above water's doesn't mean that this etchant slows the step."], "members": [{"member": "Si(OH)₃–OSiH₃", "ωB97M-V": 37.4, "PBE0-D3(BJ)": 42.7, "LC-ωPBE-D3(BJ)": 46.1, "CCSD(T)": 41.6, "ωB97M-V in C-PCM": 31.7}, {"member": "Si(NH₂)(OH)₂–OSiH₃", "ωB97M-V": 37.9, "PBE0-D3(BJ)": 41.0, "r²SCAN-D4": 34.6, "LC-ωPBE-D3(BJ)": 44.5, "CCSD(T)": 41.2, "ωB97M-V in C-PCM": 37.3}, {"member": "Si(NH₂)₂(OH)–OSiH₃", "ωB97M-V": 50.9, "PBE0-D3(BJ)": 51.4, "r²SCAN-D4": 43.9, "LC-ωPBE-D3(BJ)": 55.8, "CCSD(T)": 54.9, "ωB97M-V in C-PCM": 45.3}, {"member": "Si(NH₂)₃–OSiH₃", "ωB97M-V": 66.7, "PBE0-D3(BJ)": 66.9, "r²SCAN-D4": 60.2, "LC-ωPBE-D3(BJ)": 72.1, "CCSD(T)": 72.2, "ωB97M-V in C-PCM": 71.9}]}]}